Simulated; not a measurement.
{"title": "Electromigration barriers: the divacancy in Ni2Si", "crystal": {"formula": "Ni2Si", "structure": "δ phase", "space group": "Pnma (62)", "r²SCAN conventional cell's edges in Å, and its angles": [4.932, 3.698, 7.009, 90.0, 90.0, 90.0]}, "method": "Plane-wave PAW DFT in our DFT code, in a periodic cell of 144 sites, at the perfect crystal's lattice at 0 K, with no spin–orbit coupling or zero-point energy. The learned potential PET-MAD proposed the starting structures, and gives none of the values. Structures and vibrations are r²SCAN's, without spin, with 0.25 eV of Gaussian smearing and k-points about 0.26 Å⁻¹ apart. Energies are single points on an interpolated mesh that is three times as fine, extrapolated from 0.15 eV of smearing to none, each with a search for lower electronic and magnetic states at 0.32 Å⁻¹. PBEsol and RPBE take those structures, scaled to their own volumes of the crystal. The smooth cutoff's middle is 480 eV in r²SCAN and 360 eV in the others. Each energy is corrected to zero pressure, by r²SCAN's stress and bulk modulus. The vibrations of form 2, form 4, form 3, form 5, form 6, form 7, the saddle of hop 2, the saddle of hop 4 and the saddle of hop 5 were run separately, in 212 minutes on an H100, and aren't among its listed runs.", "lab_check": "This method missed its lab check. The main method differed from the measured values of 12 energies of vacancies' formation and migration by 12% on average; 5 elements' activation energies of self-diffusion by 3% on average; 5 elements' diffusion coefficients at high temperatures by a factor of 6.9 on average (all too low); 7 tracers' activation energies in compounds by 27% on average (5 too high); and 4 tracers' diffusion coefficients in compounds by a factor of 110 on average (all too low). Those are in Al, Co, Cu, Mo, MoSi2, Ni2Si, Ni3Al, NiAl, TiAl and W, and we found no firm value for Ru, Rh or Ir. Only the compounds' tracers were outside our limits. Compounds were taken as exactly stoichiometric, though a slight excess of one element can move their energies by more than these misses.", "our_tests": "In r²SCAN, in five or six crystals of high symmetry, cells of over twice the size moved 24 single defects' formation energies by 2% on average (0.13 eV at most), and 10 vacancies' barriers by 2% (0.08 eV). One of those cells' 9 searches for an interstitial missed its lowest form, by 0.2 eV. Denser k-points moved such energies by under 1% on average, and prefactors by up to threefold. A second search, on another potential, repeated 20 of 20 defects' barriers, and VASP's single points differed on 13 by under 1% on average (0.04 eV at most). A search can still miss a lower form or route. ", "about": "As this defect travels it carries 1 Ni atom the other way and 1 Si atom the other way. A migration barrier is the highest saddle of the lowest route found on which the defect advances without end, over the lowest form that has the same atoms, which needn't lie on that route. How much it carries depends on its number too, so the activation energy adds its formation energy, with atoms taken from or given to the bulk. That is an effective energy at 300 °C, with the chemical potentials that the bulk's single defects set at the exact composition. Rates are from classical harmonic transition-state theory, with the forms in equilibrium with each other, and are poor for barriers under about 0.15 eV. All methods use r²SCAN's vibrations of all the free atoms, in which any mode under 1.0 THz counts as that, but for a saddle's unstable one. Diffusion is that of a walk on the listed hops. A hop with no prefactor of its own takes that of r²SCAN's limiting one, and a form with no vibrations of its own takes the entropy of r²SCAN's lowest. The walk's count of parallel paths can be threefold off. The temperatures stand for a working chip, an accelerated test and the hottest step in making its wiring, at zero pressure. The current's force isn't calculated here. Lengths are in Å, volumes in Å³, charges in e and moments in μB. Bader charges are rough, and are left out where the program found their basins unstable.", "search": {"about": "The potential tried hops of near atoms of either element into an empty site, and of two in a chain where one alone fell back. The defect had to stay within about 5 Å across, with at most three further misplaced atoms or empty sites. It sought no saddle over 7 eV. r²SCAN screened the likely hops by single points, and refined the lowest routes by climbing-image elastic bands.", "on the potential": {"forms": 234, "elastic bands": 568}, "in r²SCAN": {"single points": 50, "relaxations": 10, "elastic bands": 7}}, "effective formation energy of its lowest form, eV": {"r²SCAN": 1.77, "PBEsol": 1.97, "RPBE": 1.59, "spread": "0.38 eV, or 21% of their mean size"}, "binding energy of form 1 against its parts far apart (Si vacancy and Ni vacancy), in eV, positive if bound": {"r²SCAN": 0.07, "PBEsol": 0.06, "RPBE": 0.07}, "supercell": [[9.8632, 0.0, 7.0088], [9.8632, 0.0, -7.0088], [0.0, 11.0927, -7.0088]], "perfect crystal, in r²SCAN": {"Si": {"mean Bader charge": 0.57, "mean Bader volume": 10.3}, "Ni": {"mean Bader charge": -0.28, "mean Bader volume": 10.85}}, "forms, with energies over each method's lowest": [{"form": 1, "energy, eV": {"r²SCAN": 0.0, "PBEsol": 0.0, "RPBE": 0.0}, "in r²SCAN": {"parts": [{"part": "Si vacancy", "neighbours": {"Ni": "1 at 2.14, 1 at 2.21, 2 at 2.23, 2 at 2.31, 2 at 2.57, 1 at 2.62, 1 at 2.69"}, "neighbours in the perfect cell": {"Ni": "4 at 2.30, 2 at 2.32, 1 at 2.39, 2 at 2.55, 1 at 2.69"}, "neighbours' mean Bader charges": {"Ni": -0.23}}, {"part": "Ni vacancy", "site's multiplicity and symmetry": "4, .m.", "neighbours": {"Si": "1 at 2.06, 3 at 2.19, 1 at 2.68", "Ni": "1 at 2.31, 2 at 2.54, 1 at 2.62, 2 at 2.67, 2 at 2.69"}, "neighbours in the perfect cell": {"Si": "4 at 2.30, 1 at 2.69", "Ni": "2 at 2.54, 1 at 2.56, 1 at 2.61, 2 at 2.64, 2 at 2.69"}, "neighbours' mean Bader charges": {"Si": 0.54, "Ni": -0.3}}], "the parts' distances from each other": [4.73], "structure": {"elements, in order": "Si47Ni95", "positions": [[3.9262, 0.9243, 0.8978], [10.9923, 2.7345, -0.7913], [11.3023, 0.9243, -4.3005], [13.3905, 2.7014, -2.763], [8.776, 0.9245, 0.8319], [6.121, 0.9243, 2.754], [18.3006, 2.762, -2.6945], [8.818, 4.6, 0.8091], [5.981, 6.4682, -7.819], [16.2426, 4.6297, -4.3105], [8.4438, 6.4822, -9.7095], [8.8181, 8.3415, -6.1996], [15.7305, 10.2148, -7.7747], [6.3795, 8.3116, -4.3105], [8.4373, 10.1794, -2.6945], [15.7306, 2.7265, -0.766], [10.9263, 2.7692, -7.8109], [11.3878, 0.9244, 2.6864], [3.4721, 2.7592, -2.7197], [13.7521, 4.6326, -6.2085], [10.8917, 6.4532, -0.8093], [11.3001, 4.622, -4.3115], [13.3569, 6.4644, -2.7091], [13.7863, 4.5785, 0.7741], [10.8916, 6.4883, -7.8181], [11.2842, 4.6207, 2.6978], [3.4938, 6.4771, -2.7091], [13.7863, 8.363, -6.2346], [10.9265, 10.1723, -0.8022], [11.2843, 8.3209, -4.3109], [13.3353, 10.1823, -2.7197], [3.889, 8.3087, -6.2085], [10.9919, 10.2071, -7.7999], [1.4365, 8.3195, -4.3116], [13.3909, 10.24, -9.7717], [8.8018, 0.9244, -6.1923], [5.9277, 2.7666, -0.7917], [6.2511, 0.9244, -4.3358], [8.4425, 2.7619, -2.6819], [8.82, 4.6167, -6.2068], [5.9809, 6.4731, -0.8101], [6.3449, 4.5962, -4.3232], [8.444, 6.4593, -2.7006], [8.8199, 8.3248, 0.8019], [5.9277, 10.1746, -7.8006], [16.2081, 8.3452, -4.3232], [8.4422, 10.1796, -9.6907], [14.5671, 0.9244, -1.6926], [10.0707, 2.7719, -5.5781], [12.1049, 0.9241, -2.0623], [12.5408, 2.7674, -4.9444], [10.7098, 2.7696, -3.0842], [1.6684, 0.9244, 0.4477], [13.2643, 2.7054, -0.4377], [9.639, 0.9244, 5.609], [5.1313, 2.7808, 1.4798], [17.0423, 0.9244, -2.0883], [7.5973, 2.7165, 2.0957], [9.1141, 0.9243, 3.0898], [15.6637, 2.8178, -3.0648], [6.4951, 0.9242, 0.4625], [8.1811, 2.7722, -7.4306], [9.6504, 4.6117, -8.4417], [15.0049, 6.4867, -5.5809], [17.0643, 4.6513, -2.0514], [17.4721, 6.4874, -4.9447], [9.0145, 4.6128, 3.0855], [15.6295, 6.4811, -3.0955], [6.553, 4.6235, 0.4174], [8.2524, 6.4835, -7.4264], [9.6504, 8.3299, -1.4328], [5.1314, 10.1605, -5.5291], [7.2012, 8.2901, -2.0513], [7.5974, 10.2247, -4.9131], [9.0146, 8.3286, -3.9232], [5.8006, 10.1235, -3.0647], [6.5531, 8.3178, -6.5914], [18.0442, 10.1693, -7.4306], [4.6977, 0.9242, -1.4681], [10.0806, 2.7532, 1.4153], [2.2359, 0.9244, -2.0317], [12.5426, 2.8265, 2.0192], [13.849, 0.9244, 3.0111], [10.7092, 2.7693, 3.92], [11.6486, 0.9244, 0.4563], [3.3386, 2.7634, -0.4044], [14.5944, 4.635, -1.4651], [10.0726, 6.4858, -5.5708], [12.1334, 4.5968, -2.0734], [12.5413, 6.4731, -4.9544], [13.9549, 4.6106, -3.9277], [10.7042, 6.4667, -3.0892], [11.4812, 4.6336, -6.5971], [13.164, 6.4519, -0.4237], [4.7158, 4.6366, -1.4407], [10.0725, 6.4558, 1.438], [2.2545, 4.6199, -2.0657], [2.6781, 6.4685, -4.9543], [4.0849, 4.6179, -3.9306], [10.704, 6.4749, -10.098], [11.5137, 4.6062, 0.4126], [13.164, 6.4895, -7.4324], [4.7159, 8.3046, -8.4496], [10.0807, 10.1885, -5.5934], [12.1178, 8.3217, -2.0656], [12.5426, 10.1151, -4.9895], [13.9481, 8.3236, -3.9305], [10.7092, 10.1723, -3.0887], [11.5135, 8.3355, -6.5963], [3.3387, 10.1779, -7.4132], [14.5945, 8.3062, -8.474], [10.0707, 10.1696, -12.5869], [12.1333, 8.3448, -9.0823], [2.6777, 10.1741, -4.9441], [4.0918, 8.3308, -3.9278], [10.7093, 10.1718, -10.0928], [11.4813, 8.3079, 0.4118], [13.2642, 10.2361, -7.4465], [9.6587, 0.9246, -1.3945], [15.0037, 2.7453, 1.4791], [7.1689, 0.9244, -2.0646], [7.612, 2.746, -4.9204], [9.0499, 0.9244, -3.9092], [5.7417, 2.7642, -3.0759], [16.4207, 0.9244, 0.4181], [8.1903, 2.7591, -0.4063], [9.6642, 4.5731, -1.4276], [5.1417, 6.4546, -5.5808], [7.1837, 4.6146, -2.0712], [7.609, 6.4539, -4.9447], [9.0319, 4.6101, -3.9211], [5.7664, 6.4603, -3.0954], [6.5518, 4.606, -6.6019], [8.2523, 6.458, -0.4176], [9.6641, 8.3683, -8.4365], [15.0035, 10.1961, -5.5296], [7.1837, 8.3269, -9.08], [17.4751, 10.1955, -4.9206], [9.0316, 8.3314, -10.93], [5.7417, 10.1774, -10.0848], [16.4149, 8.3354, -6.6019], [8.1905, 10.1825, -7.415]]}}}, {"form": 2, "energy, eV": {"r²SCAN": 0.05, "PBEsol": 0.1, "RPBE": 0.06}, "in r²SCAN": {"parts": ["Si vacancy", {"part": "Ni vacancy", "site's multiplicity and symmetry": "4, .m."}], "the parts' distances from each other": [4.68], "its vibrations' entropy over form 1's, with thermal expansion, in k": -0.7, "its share of these defects at 300 °C": 0.06}}, {"form": 3, "energy, eV": {"r²SCAN": 0.05, "PBEsol": 0.03, "RPBE": 0.04}, "in r²SCAN": {"parts": ["Si vacancy", {"part": "Ni vacancy", "site's multiplicity and symmetry": "4, .m."}], "the parts' distances from each other": [4.09], "its vibrations' entropy over form 1's, with thermal expansion, in k": 0.1, "its share of these defects at 300 °C": 0.25}}, {"form": 4, "energy, eV": {"r²SCAN": 0.06, "PBEsol": 0.12, "RPBE": 0.07}, "in r²SCAN": {"parts": ["Si vacancy", {"part": "Ni vacancy", "site's multiplicity and symmetry": "4, .m."}], "the parts' distances from each other": [4.96], "its vibrations' entropy over form 1's, with thermal expansion, in k": -0.8, "its share of these defects at 300 °C": 0.09}}, {"form": 5, "energy, eV": {"r²SCAN": 0.07, "PBEsol": 0.06, "RPBE": 0.07}, "in r²SCAN": {"parts": ["Si vacancy", {"part": "Ni vacancy", "site's multiplicity and symmetry": "4, .m."}], "the parts' distances from each other": [4.57], "its vibrations' entropy over form 1's, with thermal expansion, in k": 0.1, "its share of these defects at 300 °C": 0.16}}, {"form": 6, "energy, eV": {"r²SCAN": 0.09, "PBEsol": 0.09, "RPBE": 0.07}, "in r²SCAN": {"parts": ["Si vacancy", {"part": "Ni vacancy", "site's multiplicity and symmetry": "4, .m."}], "the parts' distances from each other": [2.29], "its vibrations' entropy over form 1's, with thermal expansion, in k": 0.0, "its share of these defects at 300 °C": 0.05}}, {"form": 7, "energy, eV": {"r²SCAN": 0.11, "PBEsol": 0.13, "RPBE": 0.09}, "in r²SCAN": {"parts": ["Si vacancy", {"part": "Ni vacancy", "site's multiplicity and symmetry": "4, .m."}], "the parts' distances from each other": [2.29], "its vibrations' entropy over form 1's, with thermal expansion, in k": 0.3, "its share of these defects at 300 °C": 0.08}}, {"form": 8, "energy, eV": {"r²SCAN": 0.18, "PBEsol": 0.22, "RPBE": 0.15}, "in r²SCAN": {"parts": ["Si vacancy", {"part": "Ni vacancy", "site's multiplicity and symmetry": "4, .m."}], "the parts' distances from each other": [2.55]}}, {"form": 9, "energy, eV": {"r²SCAN": 0.18, "PBEsol": 0.2, "RPBE": 0.15}, "in r²SCAN": {"parts": ["Si vacancy", {"part": "Ni vacancy", "site's multiplicity and symmetry": "4, .m."}], "the parts' distances from each other": [2.3]}}, {"form": 10, "energy, eV": {"r²SCAN": 0.7, "PBEsol": 0.61, "RPBE": 0.63}, "in r²SCAN": {"parts": [{"part": "Ni vacancy", "site's multiplicity and symmetry": "4, .m."}, {"part": "Ni vacancy", "site's multiplicity and symmetry": "4, .m."}, "Ni on Si's site"], "the parts' distances from each other, from an antisite's lattice site": [3.63, 2.29, 2.3], "other atoms far off any site, with that distance": [["Si", 0.66]]}}], "hops, with energies likewise": [{"hop": 1, "from form": 9, "to form": 7, "moves": ["Ni goes 2.61 Å, from Ni's site to Ni's site"], "saddle, eV": {"r²SCAN": 0.75, "PBEsol": 0.64, "RPBE": 0.64}}, {"hop": 2, "from form": 10, "to form": 6, "moves": ["Ni goes 2.15 Å, from Si's site to Ni's site"], "saddle, eV": {"r²SCAN": 0.94, "PBEsol": 0.85, "RPBE": 0.83}, "r²SCAN Vineyard prefactor from form 1, THz": 6.0}, {"hop": 3, "from form": 8, "to form": 6, "moves": ["Ni goes 2.45 Å, from Ni's site to Ni's site"], "saddle, eV": {"r²SCAN": 0.92, "PBEsol": 0.92, "RPBE": 0.75}}, {"hop": 4, "from form": 7, "to form": 8, "moves": ["Ni goes 2.4 Å along about ⟨102⟩, from Ni's site to Ni's site"], "saddle, eV": {"r²SCAN": 1.05, "PBEsol": 0.99, "RPBE": 0.89}, "r²SCAN Vineyard prefactor from form 1, THz": 12.0}, {"hop": 5, "from form": 9, "to form": 10, "moves": ["Ni goes 1.91 Å along about ⟨001⟩, from Ni's site to Si's site"], "saddle, eV": {"r²SCAN": 1.04, "PBEsol": 0.94, "RPBE": 0.91}, "r²SCAN Vineyard prefactor from form 1, THz": 13.0}, {"hop": 6, "from form": 6, "to form": 9, "moves": ["Si goes 2.69 Å along about ⟨201⟩, from Si's site to Si's site"], "saddle, eV": {"r²SCAN": 1.06, "PBEsol": 0.96, "RPBE": 0.89}, "r²SCAN Vineyard prefactor from form 1, THz": 25.0}, {"hop": 7, "from form": 7, "to form": 9, "moves": ["Si goes 3.34 Å along about ⟨-221⟩, from Si's site to Si's site"], "saddle, eV": {"r²SCAN": 1.05, "PBEsol": 1.05, "RPBE": 0.91}, "r²SCAN Vineyard prefactor from form 1, THz": 5.3}], "directions": {"along a": {"the hops in one period of r²SCAN's route, each in some orientation and sense": [6, 5, 2, 6, 5, 2], "limiting hop": {"r²SCAN": 6, "PBEsol": 6, "RPBE": 4}, "migration barrier, eV": {"r²SCAN": 1.06, "PBEsol": 0.96, "RPBE": 0.89, "spread": "0.17 eV, or 17% of their mean size"}, "form 1 isn't on this route, whose barrier from its own lowest form is, in eV": {"r²SCAN": 0.97, "PBEsol": 0.87, "RPBE": 0.84}, "activation energy, with its formation, eV": {"r²SCAN": 2.83, "PBEsol": 2.93, "RPBE": 2.48, "spread": "0.44 eV, or 16% of their mean size"}, "r²SCAN migration volume": 0.5, "rates": {"r²SCAN unstable mode, i THz": 4.5, "r²SCAN Vineyard prefactor from form 1, in the fixed cell, THz": 25.0, "prefactor with thermal expansion, as used, THz": 33.0, "prefactor in a method with another limiting hop or lowest form, from r²SCAN's vibrations of those, with thermal expansion, as used, THz": {"RPBE": 22.0}, "log10 of the passages over one such saddle each way, per second, over the number of defects in the lowest form": {"100 °C": {"r²SCAN": -0.8, "PBEsol": 0.6, "RPBE": 1.3, "spread": 2.1}, "300 °C": {"r²SCAN": 4.2, "PBEsol": 5.1, "RPBE": 5.5, "spread": 1.3}, "400 °C": {"r²SCAN": 5.6, "PBEsol": 6.4, "RPBE": 6.7, "spread": 1.1}}}, "log10 of the defect's own diffusion coefficient at 300 °C, in cm²/s": {"r²SCAN": -11.7, "PBEsol": -10.9, "RPBE": -10.3}, "limiting saddle, in r²SCAN": {"moving atoms": [{"element": "Si", "off the straight line": 0.5, "neighbours": {"Ni": "2 at 2.21, 3 at 2.45, 2 at 2.85"}, "Bader charge": 0.51, "Bader volume": 13.7}], "structure": {"elements, in order": "Si47Ni95", "positions": [[10.9088, 2.7581, -0.7931], [11.2821, 0.9244, -4.3117], [13.3896, 2.7015, -2.7147], [8.6727, 0.9244, 0.8403], [15.8323, 2.7563, -0.8725], [4.4157, 0.9245, 1.9802], [18.2332, 2.7345, -2.7461], [8.8459, 4.6001, 0.8118], [5.9954, 6.4603, -7.8316], [16.2201, 4.5775, -4.3039], [8.4444, 6.464, -9.7113], [8.8458, 8.3414, -6.197], [15.8321, 10.1851, -7.8813], [6.3568, 8.364, -4.304], [8.3701, 10.2071, -2.7461], [13.8056, 0.9244, 0.7964], [10.9625, 2.734, -7.7984], [11.3037, 0.9244, 2.7219], [3.5223, 2.7704, -2.6732], [13.7017, 4.6411, -6.2137], [10.8729, 6.4692, -0.8008], [11.33, 4.6056, -4.303], [13.3683, 6.4618, -2.7012], [13.7659, 4.6254, 0.8048], [10.8727, 6.4723, -7.8096], [11.2892, 4.6142, 2.7065], [3.505, 6.4798, -2.7012], [13.7657, 8.3161, -6.2039], [10.9625, 10.2076, -0.7897], [11.2892, 8.3274, -4.3023], [13.3855, 10.1711, -2.6733], [3.8387, 8.3005, -6.2137], [10.9088, 10.1834, -7.8019], [1.4667, 8.336, -4.303], [13.3899, 10.24, -9.7234], [8.814, 0.9244, -6.2085], [5.9226, 2.7484, -0.7813], [6.3817, 0.9244, -4.3012], [8.4327, 2.7705, -2.697], [8.8416, 4.608, -6.2054], [5.9958, 6.4812, -0.8229], [6.3667, 4.6268, -4.3248], [8.4443, 6.4776, -2.7026], [8.8417, 8.3336, 0.8033], [5.9225, 10.1933, -7.7901], [16.23, 8.3147, -4.3248], [8.4326, 10.1711, -9.7057], [14.5297, 0.9244, -1.5294], [10.1034, 2.748, -5.5747], [12.0755, 0.9243, -2.0294], [12.6079, 2.7067, -4.9153], [10.7148, 2.7637, -3.0838], [1.7851, 0.9244, 0.467], [13.1879, 2.7686, -0.4173], [9.6659, 0.9244, 5.5779], [5.1643, 2.9234, 1.4144], [17.0468, 0.9244, -2.012], [7.6151, 2.7661, 2.03], [9.0482, 0.9244, 3.0747], [15.6193, 2.6262, -3.1723], [6.4002, 0.9245, 0.5365], [8.2382, 2.766, -7.4419], [9.6577, 4.595, -8.4543], [15.0127, 6.4593, -5.5912], [17.0419, 4.6041, -2.0858], [17.4773, 6.4634, -4.9424], [9.0244, 4.6116, 3.0916], [15.6333, 6.4546, -3.1035], [6.6046, 4.6479, 0.4014], [8.2714, 6.4674, -7.4259], [9.6577, 8.3466, -1.4455], [5.1643, 10.0182, -5.5944], [7.1787, 8.3375, -2.0859], [7.6152, 10.1754, -4.9786], [9.0244, 8.33, -3.9171], [5.7562, 10.3155, -3.1724], [6.6045, 8.2936, -6.6074], [18.1013, 10.1756, -7.4419], [4.7123, 0.9245, -1.5071], [10.0754, 2.7326, 1.4346], [2.2562, 0.9244, -2.047], [12.548, 2.7795, 2.0764], [13.9614, 0.9244, 3.0759], [10.6785, 2.7748, 3.9391], [11.5429, 0.9244, 0.4484], [3.3581, 2.7409, -0.3988], [14.5901, 4.6227, -1.4387], [10.0797, 6.4743, -5.558], [12.1312, 4.5974, -2.0541], [12.5471, 6.4761, -4.9454], [13.9438, 4.6007, -3.9135], [10.7162, 6.4638, -3.085], [11.4652, 4.6101, -6.5903], [13.1385, 6.4619, -0.4266], [4.7278, 4.6355, -1.4285], [10.0798, 6.4672, 1.4507], [2.2584, 4.6235, -2.0652], [2.6839, 6.4655, -4.9454], [4.1031, 4.6195, -3.915], [10.7162, 6.4778, -10.0938], [11.4874, 4.6101, 0.4218], [13.1381, 6.4796, -7.4354], [4.7279, 8.3062, -8.4374], [10.0754, 10.2089, -5.5741], [12.1217, 8.318, -2.0652], [12.5479, 10.162, -4.9324], [13.9663, 8.322, -3.9151], [10.6786, 10.1668, -3.0697], [11.4873, 8.3314, -6.587], [3.3582, 10.2008, -7.4076], [14.5901, 8.3186, -8.4474], [10.1034, 10.1935, -12.5834], [12.1312, 8.3443, -9.0628], [2.7447, 10.2349, -4.9153], [4.0806, 8.3409, -3.9134], [10.7146, 10.1778, -10.0926], [11.4653, 8.3314, 0.4185], [13.1879, 10.1729, -7.4261], [9.63, 0.9244, -1.3888], [15.0221, 2.7829, 1.4298], [7.1754, 0.9244, -2.0215], [7.6267, 2.7765, -4.9485], [9.0222, 0.9244, -3.9151], [5.794, 2.7764, -3.0873], [16.3951, 0.9243, 0.4117], [8.1945, 2.7691, -0.4227], [9.6564, 4.6018, -1.4429], [5.1495, 6.4823, -5.591], [7.1919, 4.6364, -2.0795], [7.6141, 6.478, -4.9424], [9.0493, 4.621, -3.9252], [5.7701, 6.4869, -3.1035], [6.5709, 4.6111, -6.6112], [8.2716, 6.4741, -0.4172], [9.6564, 8.3397, -8.4517], [15.0221, 10.1585, -5.579], [7.1919, 8.3051, -9.0884], [17.4899, 10.1651, -4.9486], [9.0493, 8.3205, -10.9341], [5.794, 10.1652, -10.0961], [16.4342, 8.3305, -6.6112], [8.1944, 10.1724, -7.4314]]}}}, "along b": {"the hops in one period of r²SCAN's route, each in some orientation and sense": [7, 7, 1, 1], "limiting hop": {"r²SCAN": 7, "PBEsol": 7, "RPBE": 7}, "migration barrier, eV": {"r²SCAN": 1.05, "PBEsol": 1.05, "RPBE": 0.91, "spread": "0.14 eV, or 14% of their mean size"}, "form 1 isn't on this route, whose barrier from its own lowest form is, in eV": {"r²SCAN": 0.93, "PBEsol": 0.92, "RPBE": 0.82}, "activation energy, with its formation, eV": {"r²SCAN": 2.82, "PBEsol": 3.02, "RPBE": 2.5, "spread": "0.52 eV, or 19% of their mean size"}, "r²SCAN migration volume": 1.0, "rates": {"r²SCAN unstable mode, i THz": 1.9, "r²SCAN Vineyard prefactor from form 1, in the fixed cell, THz": 5.3, "prefactor with thermal expansion, as used, THz": 9.6, "log10 of the passages over one such saddle each way, per second, over the number of defects in the lowest form": {"100 °C": {"r²SCAN": -1.1, "PBEsol": -1.2, "RPBE": 0.6, "spread": 1.8}, "300 °C": {"r²SCAN": 3.8, "PBEsol": 3.8, "RPBE": 4.9, "spread": 1.1}, "400 °C": {"r²SCAN": 5.1, "PBEsol": 5.1, "RPBE": 6.1, "spread": 1.0}}}, "log10 of the defect's own diffusion coefficient at 300 °C, in cm²/s": {"r²SCAN": -11.9, "PBEsol": -11.9, "RPBE": -10.8}, "limiting saddle, in r²SCAN": {"moving atoms": [{"element": "Si", "off the straight line": 0.71, "neighbours": {"Ni": "1 at 2.23, 1 at 2.28, 1 at 2.33, 1 at 2.41, 1 at 2.45, 1 at 2.79", "Si": "1 at 2.59, 1 at 2.63"}, "Bader charge": 0.44, "Bader volume": 13.2}], "structure": {"elements, in order": "Si47Ni95", "positions": [[3.987, 0.9028, 0.813], [11.0393, 2.7681, -0.8576], [11.2058, 0.9456, -4.3299], [8.696, 0.938, 0.8389], [15.7707, 2.7931, -0.7713], [4.2037, 1.4375, 3.3344], [18.22, 2.7559, -2.7392], [8.794, 4.5837, 0.8234], [6.0033, 6.4875, -7.802], [16.1979, 4.5958, -4.2747], [8.4605, 6.4764, -9.7066], [8.8465, 8.3551, -6.1921], [15.8586, 10.1725, -7.8549], [6.3656, 8.3778, -4.2909], [8.3614, 10.2087, -2.753], [13.8264, 0.9469, 0.7859], [10.9308, 2.7694, -7.8179], [11.2914, 0.9314, 2.675], [3.5091, 2.7732, -2.6973], [13.759, 4.6152, -6.1602], [10.8912, 6.4348, -0.8167], [11.3755, 4.5826, -4.2647], [13.3573, 6.4346, -2.7109], [13.7906, 4.6234, 0.791], [10.8954, 6.4764, -7.8073], [11.2971, 4.6113, 2.6962], [3.5038, 6.4769, -2.6953], [13.7684, 8.3207, -6.2073], [10.8883, 10.1733, -0.8129], [11.2925, 8.3281, -4.3126], [13.3626, 10.1654, -2.704], [3.8574, 8.3108, -6.2023], [10.9364, 10.2018, -7.8312], [1.4555, 8.3383, -4.3144], [13.3906, 10.1849, -9.7154], [8.8187, 0.9309, -6.214], [5.8984, 2.7537, -0.7577], [6.3802, 0.9257, -4.2951], [8.4025, 2.7868, -2.6904], [8.845, 4.6259, -6.2044], [5.9717, 6.4723, -0.7983], [6.3725, 4.639, -4.2877], [8.4477, 6.473, -2.6921], [8.8437, 8.3108, 0.8015], [5.9599, 10.1683, -7.7997], [16.2255, 8.3123, -4.314], [8.4393, 10.1673, -9.7058], [14.6032, 0.9091, -1.5214], [10.0833, 2.7664, -5.5853], [12.1839, 0.9903, -2.1801], [12.5509, 2.6914, -4.9283], [10.6446, 2.7778, -3.0867], [1.6866, 0.9165, 0.4225], [13.2884, 2.7837, -0.472], [9.6625, 0.943, 5.5748], [5.1247, 2.771, 1.5553], [17.0729, 0.9245, -1.9933], [7.6033, 2.7698, 2.0409], [9.0436, 0.9359, 3.0765], [15.7127, 2.7862, -3.0121], [6.4473, 0.9129, 0.4699], [8.2115, 2.7841, -7.4388], [9.6632, 4.6161, -8.4466], [15.01, 6.4757, -5.5657], [17.0728, 4.662, -2.0298], [17.4694, 6.4482, -4.9319], [9.0365, 4.6162, 3.0947], [15.6241, 6.4652, -3.0817], [6.5204, 4.6074, 0.441], [8.2747, 6.4888, -7.4184], [9.6516, 8.3042, -1.4542], [5.1226, 10.1102, -5.5695], [7.1869, 8.3307, -2.0684], [7.6097, 10.196, -4.985], [9.0265, 8.335, -3.9163], [5.7708, 10.2885, -3.1433], [6.5901, 8.3261, -6.5802], [18.1293, 10.1665, -7.4402], [4.7001, 0.9058, -1.475], [10.0895, 2.7359, 1.3741], [2.2443, 0.9277, -2.0838], [12.5536, 2.7742, 2.0517], [13.96, 0.9262, 3.075], [10.6688, 2.7744, 3.9156], [11.5891, 0.9377, 0.3834], [3.3361, 2.7704, -0.3935], [14.6114, 4.6881, -1.4456], [10.0853, 6.486, -5.5615], [12.1207, 4.6004, -2.0299], [12.5484, 6.4658, -4.9452], [13.9171, 4.5442, -3.8744], [10.7147, 6.4636, -3.0946], [11.4893, 4.6215, -6.5751], [13.1522, 6.4673, -0.4254], [4.7151, 4.6274, -1.4314], [10.0754, 6.4392, 1.4376], [2.2542, 4.6135, -2.064], [2.6822, 6.4786, -4.9438], [4.0953, 4.6254, -3.9214], [10.7265, 6.4776, -10.0976], [11.5274, 4.6047, 0.4232], [13.1627, 6.4624, -7.4164], [4.7226, 8.3152, -8.437], [10.0929, 10.2266, -5.6032], [12.1168, 8.3132, -2.0688], [12.5516, 10.1663, -4.9531], [13.9548, 8.3105, -3.918], [10.6747, 10.1709, -3.0938], [11.4986, 8.3395, -6.5936], [3.2904, 10.157, -7.424], [14.5918, 8.3205, -8.4439], [10.0866, 10.1746, -12.5791], [12.1285, 8.3309, -9.0651], [2.7063, 10.2367, -4.9041], [4.0913, 8.342, -3.9216], [10.712, 10.1873, -10.0989], [11.4574, 8.3021, 0.4046], [13.2049, 10.1868, -7.4388], [9.6684, 0.9569, -1.4016], [15.0279, 2.7897, 1.4859], [7.1781, 0.9122, -2.0361], [7.6219, 2.7928, -4.9423], [8.9745, 0.9286, -3.9122], [5.7914, 2.7777, -3.061], [16.4059, 0.9271, 0.4234], [8.1549, 2.7615, -0.4222], [9.6427, 4.575, -1.4095], [5.1471, 6.4893, -5.5705], [7.1802, 4.6503, -2.0465], [7.6166, 6.4948, -4.9317], [9.056, 4.6368, -3.9221], [5.7694, 6.4971, -3.0873], [6.576, 4.6386, -6.5668], [8.2436, 6.452, -0.4067], [9.6662, 8.3475, -8.4517], [15.0197, 10.1646, -5.5759], [7.1922, 8.3135, -9.0791], [17.4804, 10.1577, -4.9464], [9.0441, 8.316, -10.9353], [5.7726, 10.1627, -10.0935], [16.4399, 8.3263, -6.5993], [8.2269, 10.1861, -7.4349]]}}}, "along c": {"the hops in one period of r²SCAN's route, each in some orientation and sense": [6, 7, 4, 3, 6, 7, 4, 3], "limiting hop": {"r²SCAN": 6, "PBEsol": 7, "RPBE": 7}, "migration barrier, eV": {"r²SCAN": 1.06, "PBEsol": 1.05, "RPBE": 0.91, "spread": "0.15 eV, or 14% of their mean size"}, "form 1 isn't on this route, whose barrier from its own lowest form is, in eV": {"r²SCAN": 0.97, "PBEsol": 0.96, "RPBE": 0.85}, "activation energy, with its formation, eV": {"r²SCAN": 2.83, "PBEsol": 3.02, "RPBE": 2.5, "spread": "0.52 eV, or 19% of their mean size"}, "r²SCAN migration volume": 0.5, "rates": {"r²SCAN unstable mode, i THz": 4.5, "r²SCAN Vineyard prefactor from form 1, in the fixed cell, THz": 25.0, "prefactor with thermal expansion, as used, THz": 33.0, "prefactor in a method with another limiting hop or lowest form, from r²SCAN's vibrations of those, with thermal expansion, as used, THz": {"PBEsol": 9.6, "RPBE": 9.6}, "log10 of the passages over one such saddle each way, per second, over the number of defects in the lowest form": {"100 °C": {"r²SCAN": -0.8, "PBEsol": -1.2, "RPBE": 0.6, "spread": 1.8}, "300 °C": {"r²SCAN": 4.2, "PBEsol": 3.8, "RPBE": 4.9, "spread": 1.1}, "400 °C": {"r²SCAN": 5.6, "PBEsol": 5.1, "RPBE": 6.1, "spread": 1.0}}}, "log10 of the defect's own diffusion coefficient at 300 °C, in cm²/s": {"r²SCAN": -11.7, "PBEsol": -11.4, "RPBE": -10.4}, "limiting saddle, in r²SCAN": {"moving atoms": [{"element": "Si", "off the straight line": 0.5, "neighbours": {"Ni": "2 at 2.21, 3 at 2.45, 2 at 2.85"}, "Bader charge": 0.51, "Bader volume": 13.7}], "structure": {"elements, in order": "Si47Ni95", "positions": [[10.9088, 2.7581, -0.7931], [11.2821, 0.9244, -4.3117], [13.3896, 2.7015, -2.7147], [8.6727, 0.9244, 0.8403], [15.8323, 2.7563, -0.8725], [4.4157, 0.9245, 1.9802], [18.2332, 2.7345, -2.7461], [8.8459, 4.6001, 0.8118], [5.9954, 6.4603, -7.8316], [16.2201, 4.5775, -4.3039], [8.4444, 6.464, -9.7113], [8.8458, 8.3414, -6.197], [15.8321, 10.1851, -7.8813], [6.3568, 8.364, -4.304], [8.3701, 10.2071, -2.7461], [13.8056, 0.9244, 0.7964], [10.9625, 2.734, -7.7984], [11.3037, 0.9244, 2.7219], [3.5223, 2.7704, -2.6732], [13.7017, 4.6411, -6.2137], [10.8729, 6.4692, -0.8008], [11.33, 4.6056, -4.303], [13.3683, 6.4618, -2.7012], [13.7659, 4.6254, 0.8048], [10.8727, 6.4723, -7.8096], [11.2892, 4.6142, 2.7065], [3.505, 6.4798, -2.7012], [13.7657, 8.3161, -6.2039], [10.9625, 10.2076, -0.7897], [11.2892, 8.3274, -4.3023], [13.3855, 10.1711, -2.6733], [3.8387, 8.3005, -6.2137], [10.9088, 10.1834, -7.8019], [1.4667, 8.336, -4.303], [13.3899, 10.24, -9.7234], [8.814, 0.9244, -6.2085], [5.9226, 2.7484, -0.7813], [6.3817, 0.9244, -4.3012], [8.4327, 2.7705, -2.697], [8.8416, 4.608, -6.2054], [5.9958, 6.4812, -0.8229], [6.3667, 4.6268, -4.3248], [8.4443, 6.4776, -2.7026], [8.8417, 8.3336, 0.8033], [5.9225, 10.1933, -7.7901], [16.23, 8.3147, -4.3248], [8.4326, 10.1711, -9.7057], [14.5297, 0.9244, -1.5294], [10.1034, 2.748, -5.5747], [12.0755, 0.9243, -2.0294], [12.6079, 2.7067, -4.9153], [10.7148, 2.7637, -3.0838], [1.7851, 0.9244, 0.467], [13.1879, 2.7686, -0.4173], [9.6659, 0.9244, 5.5779], [5.1643, 2.9234, 1.4144], [17.0468, 0.9244, -2.012], [7.6151, 2.7661, 2.03], [9.0482, 0.9244, 3.0747], [15.6193, 2.6262, -3.1723], [6.4002, 0.9245, 0.5365], [8.2382, 2.766, -7.4419], [9.6577, 4.595, -8.4543], [15.0127, 6.4593, -5.5912], [17.0419, 4.6041, -2.0858], [17.4773, 6.4634, -4.9424], [9.0244, 4.6116, 3.0916], [15.6333, 6.4546, -3.1035], [6.6046, 4.6479, 0.4014], [8.2714, 6.4674, -7.4259], [9.6577, 8.3466, -1.4455], [5.1643, 10.0182, -5.5944], [7.1787, 8.3375, -2.0859], [7.6152, 10.1754, -4.9786], [9.0244, 8.33, -3.9171], [5.7562, 10.3155, -3.1724], [6.6045, 8.2936, -6.6074], [18.1013, 10.1756, -7.4419], [4.7123, 0.9245, -1.5071], [10.0754, 2.7326, 1.4346], [2.2562, 0.9244, -2.047], [12.548, 2.7795, 2.0764], [13.9614, 0.9244, 3.0759], [10.6785, 2.7748, 3.9391], [11.5429, 0.9244, 0.4484], [3.3581, 2.7409, -0.3988], [14.5901, 4.6227, -1.4387], [10.0797, 6.4743, -5.558], [12.1312, 4.5974, -2.0541], [12.5471, 6.4761, -4.9454], [13.9438, 4.6007, -3.9135], [10.7162, 6.4638, -3.085], [11.4652, 4.6101, -6.5903], [13.1385, 6.4619, -0.4266], [4.7278, 4.6355, -1.4285], [10.0798, 6.4672, 1.4507], [2.2584, 4.6235, -2.0652], [2.6839, 6.4655, -4.9454], [4.1031, 4.6195, -3.915], [10.7162, 6.4778, -10.0938], [11.4874, 4.6101, 0.4218], [13.1381, 6.4796, -7.4354], [4.7279, 8.3062, -8.4374], [10.0754, 10.2089, -5.5741], [12.1217, 8.318, -2.0652], [12.5479, 10.162, -4.9324], [13.9663, 8.322, -3.9151], [10.6786, 10.1668, -3.0697], [11.4873, 8.3314, -6.587], [3.3582, 10.2008, -7.4076], [14.5901, 8.3186, -8.4474], [10.1034, 10.1935, -12.5834], [12.1312, 8.3443, -9.0628], [2.7447, 10.2349, -4.9153], [4.0806, 8.3409, -3.9134], [10.7146, 10.1778, -10.0926], [11.4653, 8.3314, 0.4185], [13.1879, 10.1729, -7.4261], [9.63, 0.9244, -1.3888], [15.0221, 2.7829, 1.4298], [7.1754, 0.9244, -2.0215], [7.6267, 2.7765, -4.9485], [9.0222, 0.9244, -3.9151], [5.794, 2.7764, -3.0873], [16.3951, 0.9243, 0.4117], [8.1945, 2.7691, -0.4227], [9.6564, 4.6018, -1.4429], [5.1495, 6.4823, -5.591], [7.1919, 4.6364, -2.0795], [7.6141, 6.478, -4.9424], [9.0493, 4.621, -3.9252], [5.7701, 6.4869, -3.1035], [6.5709, 4.6111, -6.6112], [8.2716, 6.4741, -0.4172], [9.6564, 8.3397, -8.4517], [15.0221, 10.1585, -5.579], [7.1919, 8.3051, -9.0884], [17.4899, 10.1651, -4.9486], [9.0493, 8.3205, -10.9341], [5.794, 10.1652, -10.0961], [16.4342, 8.3305, -6.6112], [8.1944, 10.1724, -7.4314]]}}}}, "for reference, copper's vacancy, calculated alike": {"migration barrier, eV": {"r²SCAN": 0.81, "PBEsol": 0.82, "RPBE": 0.69}, "activation energy, with its formation, eV": {"r²SCAN": 1.96, "PBEsol": 2.07, "RPBE": 1.68}}, "doubts": ["Some of these results are doubtful; see the notes after them."], "notes_on_the_results": {"doubts": ["The potential's search left paths untried or unsettled that might be lower."]}, "run_times": ["r²SCAN relaxation of the crystal, and its stresses in each functional, in our DFT code (12 atoms): 153 s on 16 vCPUs (AMD EPYC).", "r²SCAN relaxation in our DFT code, 11 runs (142 to 144 atoms): 8 to 14 s each on one H200.", "r²SCAN single point, with a search for lower electronic states, in our DFT code (144 atoms): 531 s on 16 vCPUs (AMD EPYC).", "PBEsol single point, with a search for lower electronic states, in our DFT code, 18 runs (142 to 144 atoms): 17 to 23 s each on one H200.", "RPBE single point, with a search for lower electronic states, in our DFT code, 17 runs (142 to 144 atoms): 18 to 28 s each on one H200.", "r²SCAN vibrations in our DFT code, 5 runs (142 to 144 atoms): 29 to 1,474 s each on one H200.", "search for forms and paths on a learned potential (142 atoms): 6,812 s on 16 vCPUs (AMD EPYC).", "r²SCAN single points on proposed structures in our DFT code, 9 runs (142 atoms): 129 to 392 s each on 16 vCPUs (AMD EPYC).", "r²SCAN climbing-image elastic band in our DFT code, 7 runs (142 atoms): 26 to 44 s each on one H200.", "r²SCAN single point, with a search for lower electronic states, in our DFT code, 17 runs (142 atoms): 27 to 36 s each on one H200.", "RPBE single point, with a search for lower electronic states, in our DFT code (142 atoms): 20 s on one H100."]}